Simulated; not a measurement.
{"formula": "BaRh2(P2O7)2", "space_group": "P-1", "property": "Bader charges", "method": {"name": "r²SCAN, with Bader's analysis of the density", "program": "our DFT code", "known_error": "In our tests on over 100 crystals, our DFT code's and VASP's mean charges of an element differed by 0.01 e in the median, and by about 0.3 e at most, in perchlorates, where our DFT code's match a calculation with all the electrons."}, "notes": ["Sites are numbered by element in the order of the structure's list, and are given only where an element's atoms differ by 0.05 e or more.", "A Bader charge is not an oxidation state: in a salt it's usually smaller, and in an alloy it also counts how the atoms share the space.", "Our own script averages the atoms' charges, and gives any maximum of the density on a bond between two like atoms of a non-metal or metalloid to those atoms.", "The remaining notes are on the crystal's structure and ground state.", "In our tests on compounds of Rh, Ir, Pd, Pt or Au with oxygen or a halogen, the gap in r²SCAN was typically 30 to 50% narrower than HSE06's, which may itself be too wide."], "structure": {"cell": {"a": 6.181, "b": 6.226, "c": 7.775, "alpha": 97.14, "beta": 101.07, "gamma": 105.72}, "sites": [["Ba", "1a", 0, 0, 0], ["Rh", "2i", 0.3714, 0.6926, 0.2244], ["P", "2i", 0.18, 0.4563, 0.8012], ["P", "2i", 0.4788, 0.2486, 0.3346], ["O", "2i", 0.0658, 0.6966, 0.28], ["O", "2i", 0.2029, 0.6387, 0.9602], ["O", "2i", 0.264, 0.5918, 0.6518], ["O", "2i", 0.3076, 0.3603, 0.2383], ["O", "2i", 0.3262, 0.2988, 0.8442], ["O", "2i", 0.4329, 0.026, 0.2063], ["O", "2i", 0.454, 0.224, 0.5195]], "relaxed_in": "r²SCAN", "starting_structure": "a guess, made by putting other elements into another crystal's structure, and relaxing or resizing it with learned potentials"}, "values": {"mean_charges_e": {"Ba": 1.71, "Rh": 1.57, "P": 3.87, "O": -1.45}, "charges_of_unlike_sites_e": {"O1": -1.41, "O2": -1.45, "O3": -1.59, "O4": -1.43, "O5": -1.43, "O6": -1.43, "O7": -1.43}, "mean_basin_volumes_Å3": {"Ba": 24.5, "Rh": 11.7, "P": 2.9, "O": 14.6}}, "ground_state": {"method": "r²SCAN", "program": "our DFT code", "energy_above_hull_meV_per_atom": 0, "magnetic_order": "none"}, "notes_on_the_results": {"notes": ["The basins leave out 5% of the cell, where the density is under 0.001 electrons per bohr³."]}, "run_times": {"this_property": ["Our DFT code, r²SCAN single point with Bader charges (21 atoms, 144 k-points): 24 s on 16 vCPUs (AMD EPYC)."]}}